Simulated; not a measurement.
{"material": "R-3c Zr₃O(0001) on Pmc2₁ ScAlN₂(100) [wurtzite (11-20)]", "family": "metals on semiconductors and insulators", "design": {"substrate": "ScAlN2", "film": "Zr3O", "fit": 1}, "method": "One abrupt interface between two stoichiometric slabs in vacuum, at 0 K, with the film strained to the substrate. Indices are on the axes of each space group's standard setting. Each crystal was relaxed beforehand in r²SCAN+rVV10 in VASP. The learned potential PET-MAD ranked its faces and endings, and with D3 chose the arrangement, and but for magnetic metals and some other magnets set the film's thinning and inner displacements and each slab's far face, which DFT holds as they are. r²SCAN+rVV10 in our DFT code (PAW, 480 eV, dipole correction) relaxed up to 6 Å on each side of the interface, and the same atoms of each slab alone, for up to three pairs of endings. The values are those of the pair with the highest work of separation less the cost of its two cuts, which is the potential's less what the bare slabs gain in DFT. Band edges are those of the unstrained bulk crystals in HSE06, plus any spin–orbit shift from r²SCAN in VASP, lined up by the atoms' potentials in each slab's middle, and followed to the interface along any field there.", "check_against_measurements": {"summary": "The barriers were compared with published measurements on 249 pairs, whatever face was measured and with a pair's two barriers related by its measured gap, and were 0.45 eV off for electrons and 0.53 for holes (root mean square), with the largest misses on wide gaps. Their differences between two substrates under one metal beat predicting none, though for electrons only narrowly without the gaps of over 5 eV, but those between two metals on one substrate didn't: they were 0.44 eV off against 0.38, though 70% of those measured at 0.2 eV or more had the right sign. The works were compared with those of 62 pairs, mostly from liquid drops on ceramics or glass and then raised by 28% (the median by which the solid metals' calculated surface energies exceed their liquids' measured surface tensions), and were 0.76 J/m² too high on average, most of all on nitrides, SiC and diamond, and their differences were worse than predicting none (1.04 against 0.54 J/m²). The dipole is unchecked. Where two metals' barriers were calculated to differ by 0.65 eV or more, the measured difference was typically a third of that, so a ranking of metals is the calculation's, and may not hold in real contacts. The 25 electron barriers that were calculated at 0.6 eV or less, with 1.5 eV or more for holes, were 0.5 eV too low on average. About a fifth of the library was added after this comparison: most of its magnets, ordered alloys and semimetals, every crystal of over 24 atoms, and those with Pr, Nd or a noble gas. Eleven electron barriers with those metals, seven of them Cr's, were then 0.77 eV off, or 0.43 without Cr on BN, which was 2.2 eV too low. Three more were stopped unfinished.", "properties": {"electron barrier": {"bar": "missed, with an error in a change of substrate of 0.63 eV, against a bar of 0.40 and 1.31 for predicting no change", "least_change_taken_as_resolved": "0.65 eV"}, "hole barrier": {"bar": "missed, with an error in a change of substrate of 0.80 eV, against a bar of 0.40 and 1.71 for predicting no change", "least_change_taken_as_resolved": "0.8 eV"}}, "failed": {"a barrier's change between two metals on one substrate": "an error of 0.44 eV, against a bar of 0.40 and 0.38 for predicting no change", "work of separation": "an error in a change of 1.04 J/m², against a bar of 0.45 and 0.54 for predicting no change"}}, "known_limit": "Against measurements of liquid metals on crystals with a gap, this method's works of separation did worse than predicting no change. They are those of ideal, clean faces, and can be many times the measured ones, above all on diamond, SiC and nitrides.", "warnings": ["Under this face, ScAlN₂'s ordered cell has planes with unlike shares of Sc and Al, where a random alloy's are alike. So its bare levels and the values belong to this ordering and ending, and needn't be the alloy's.", "ScAlN₂ is a small ordered cell, which stands for a crystal whose mixed atoms are usually disordered. Its gap and band edges may differ from a random one's by a few tenths of an eV.", "Nothing tests how far the two crystals would react in time, or whether this interface could be grown. Other faces, endings or oxygen contents can give very different values."], "caution": "Some of these results are doubtful; see the notes after them.", "substrate": {"formula": "ScAlN2", "space_group": "Pmc2_1", "lattice_lengths_A": [3.322, 5.916, 4.934], "face": "(100)", "cells_in_the_ending": 1, "outer_planes_before_relaxing": "Al₂N₂, Sc₂N₂ at 1.7 Å", "on_the_relaxed_bare_face": "each element's outermost atom lies at a depth of 0.0 Å for N, 0.3 Å for Al and 1.6 Å for Sc", "hse06_gap_eV": 4.21, "r2scan_rvv10_gap_without_spin_orbit_coupling_eV": 3.37, "spin_orbit_coupling_included": false, "bare_ionisation_energy_eV": 6.83, "bare_electron_affinity_eV": 2.62}, "film": {"formula": "Zr3O", "space_group": "R-3c", "lattice_lengths_A": [5.644, 5.644, 15.541], "face": "(0001)", "cells_in_the_ending": 1, "outer_planes_before_relaxing": "Zr₃, O at 1.3 Å, Zr₃ at 2.6 Å", "on_the_relaxed_bare_face": "each element's outermost atom lies at a depth of 0.0 Å for Zr and 1.2 Å for O", "note": "The lattice lengths are the unstrained crystal's, and the bare levels the strained film's.", "bare_work_function_eV": 4.32}, "fit": "2 cells of Zr₃O(0001) on 2 of ScAlN₂(100), with [1-210] along [010], in 58.4 Å² and 136 atoms; the film is strained by +4.8% and +0.9% in the plane and −1.8% along its normal", "values": {"electron_barrier_eV": 1.63, "hole_barrier_eV": 2.57, "work_of_separation_J_per_m2": 3.23, "shortest_distance_across_A": 2.06, "interface_dipole_eV": 0.06}, "standard_errors": {}, "definitions": {"electron_barrier_eV": "The substrate's conduction edge less the Fermi level.", "hole_barrier_eV": "The Fermi level less the substrate's valence edge.", "work_of_separation_J_per_m2": "The energy to part the interface into two relaxed slabs, with the film still strained.", "shortest_distance_across_A": "The shortest distance between an atom of the substrate and one of the film.", "interface_dipole_eV": "How far joining raises the film's levels against the substrate's, from where a common vacuum level puts them."}, "search": ["the learned potential PET-MAD, with D3's dispersion, relaxed 64 placings of 4 pairs of endings, and has a work of separation of 3.19 J/m² for this one", "ScAlN₂ ends, before relaxing and in one cell of its face, in Al₂N₂, Sc₂N₂ at 1.7 Å", "Zr₃O ends, before relaxing and in one cell of its face, in Zr₃, O at 1.3 Å, Zr₃ at 2.6 Å", "ScAlN₂'s indices are on its ordered cell's axes, and its (100) is the (11-20) face of its parent wurtzite"], "other_endings": ["in the same DFT with Zr₃O ending in O, Zr₃ at 1.3 Å, O at 2.6 Å, which ranks 0.56 J/m² behind: electron barrier 1.12 eV, hole barrier 3.09 eV, dipole +0.23 eV and work of separation 2.68 J/m², with a bare work function of 3.97 eV for Zr₃O and O–Al nearest across (its joined cell's furthest atom, of O, moved 2.21 Å; less sure, for a field in a slab and a rearranged joined cell)", "in the same DFT with ScAlN₂ ending in Sc₂N₂, Al₂N₂ at 1.7 Å, which ranks 1.05 J/m² behind: electron barrier 1.73 eV, hole barrier 2.48 eV, dipole +2.87 eV and work of separation 2.17 J/m², with a bare ionisation energy of 3.92 eV for ScAlN₂ and Zr–N nearest across (its joined cell's furthest atom, of Zr, moved 1.06 Å; less sure, for states deep in a bare slab's gap and the start of a reaction or of mixing)"], "bonding": "shortest distance across 2.06 Å (Zr–N, the film's atom first); contacts within 1.17 times their covalent radii and 0.7 Å of both atoms' shortest: Zr–N 15.4 per nm² at 2.06–2.68 Å, Zr–Al 15.4 per nm² at 2.69–3.18 Å", "structure": {"cell_A": [[0.0, 5.916, 0.0], [-9.868, 0.0, 0.0], [0.0, 0.0, 44.8]], "symbols": "Sc Sc N N Al Al N N Sc Sc N N Al Al N N Sc Sc N N Al Al N N Sc Sc N N Al Al N N Sc Sc N N Al Al N N Sc Sc N N Al Al N N Sc Sc N N Al Al N N Sc Sc N N Al Al N N Sc Sc N N Al Al N N Sc Sc N N Al Al N N Sc Sc N N Al Al N N Sc Sc N N Al Al N N O Zr Zr Zr O Zr Zr Zr O Zr Zr Zr O Zr Zr Zr O Zr Zr Zr O Zr Zr Zr O Zr Zr Zr O Zr Zr Zr O Zr Zr Zr O Zr Zr Zr", "substrate_atoms": 96, "positions_from_the_learned_potential_A": [[-0.03, 4.91, 6.76], [-2.5, 1.01, 6.76], [-2.86, 4.94, 6.89], [-0.39, 0.98, 6.89], [-2.41, 3.93, 8.43], [-4.88, 1.99, 8.44], [-0.51, 3.79, 8.39], [-2.98, 2.12, 8.39], [-0.01, 4.88, 10.1], [-2.48, 1.04, 10.1], [-2.78, 4.83, 10.12], [-0.31, 1.09, 10.12], [-2.38, 3.9, 11.76], [-4.84, 2.01, 11.76], [-0.5, 3.78, 11.76], [-2.96, 2.13, 11.76], [-0.0, 4.88, 13.42], [-2.47, 1.04, 13.42], [-2.77, 4.83, 13.42], [-0.31, 1.09, 13.42], [-2.38, 3.9, 15.08], [-4.84, 2.01, 15.08], [-0.5, 3.78, 15.08], [-2.96, 2.13, 15.08], [-0.0, 4.88, 16.74], [-2.47, 1.04, 16.74], [-2.77, 4.83, 16.74], [-0.31, 1.09, 16.74], [-2.38, 3.9, 18.4], [-4.84, 2.01, 18.4], [-0.5, 3.78, 18.4], [-2.96, 2.13, 18.4], [-0.0, 4.88, 20.06], [-2.47, 1.04, 20.06], [-2.77, 4.83, 20.06], [-0.31, 1.09, 20.06], [-2.37, 3.89, 21.68], [-4.84, 2.01, 21.66], [-0.5, 3.8, 21.78], [-2.95, 2.11, 21.82], [-0.12, 4.85, 23.5], [-2.46, 1.11, 23.57], [-2.73, 4.88, 23.32], [-0.33, 1.1, 23.36], [-2.58, 4.14, 25.02], [-4.98, 1.81, 24.8], [-0.64, 3.78, 25.39], [-3.2, 2.26, 25.38], [-4.97, 4.91, 6.76], [-7.43, 1.01, 6.76], [-7.79, 4.94, 6.89], [-5.33, 0.98, 6.89], [-7.35, 3.93, 8.43], [-9.82, 1.99, 8.44], [-5.45, 3.79, 8.39], [-7.92, 2.12, 8.39], [-4.94, 4.88, 10.1], [-7.41, 1.04, 10.1], [-7.71, 4.83, 10.12], [-5.25, 1.09, 10.12], [-7.31, 3.9, 11.76], [-9.78, 2.01, 11.76], [-5.43, 3.78, 11.76], [-7.9, 2.13, 11.76], [-4.94, 4.88, 13.42], [-7.4, 1.04, 13.42], [-7.71, 4.83, 13.42], [-5.24, 1.09, 13.42], [-7.31, 3.9, 15.08], [-9.78, 2.01, 15.08], [-5.43, 3.78, 15.08], [-7.9, 2.13, 15.08], [-4.94, 4.88, 16.74], [-7.4, 1.04, 16.74], [-7.71, 4.83, 16.74], [-5.24, 1.09, 16.74], [-7.31, 3.9, 18.4], [-9.78, 2.01, 18.4], [-5.43, 3.78, 18.4], [-7.9, 2.13, 18.4], [-4.94, 4.88, 20.06], [-7.4, 1.04, 20.06], [-7.71, 4.83, 20.06], [-5.24, 1.09, 20.06], [-7.33, 3.89, 21.67], [-9.8, 2.02, 21.69], [-5.45, 3.78, 21.72], [-7.92, 2.11, 21.76], [-4.9, 4.87, 23.34], [-7.5, 1.01, 23.41], [-7.84, 4.83, 23.28], [-5.33, 1.0, 23.2], [-7.31, 3.9, 24.79], [-9.82, 1.91, 25.01], [-5.52, 3.59, 24.81], [-7.95, 2.13, 25.25], [-7.06, 2.28, 38.04], [-7.06, 0.43, 37.09], [-5.45, 3.16, 37.06], [-8.61, 3.24, 37.04], [-8.69, 5.25, 35.82], [-0.4, 4.23, 34.58], [-7.03, 4.37, 34.61], [-8.72, 1.27, 34.61], [-5.38, 5.24, 33.33], [-5.41, 3.28, 32.08], [-8.67, 3.16, 32.06], [-6.98, 0.32, 32.04], [-7.03, 2.31, 30.77], [-8.68, 1.31, 29.45], [-5.42, 1.47, 29.45], [-6.98, 4.34, 29.51], [-8.63, 5.29, 28.28], [-8.59, 3.33, 27.11], [-7.17, 0.56, 26.85], [-0.63, 5.65, 26.99], [-2.13, 5.24, 38.04], [-2.13, 3.38, 37.09], [-0.52, 0.2, 37.06], [-3.68, 0.28, 37.04], [-3.75, 2.3, 35.82], [-5.33, 1.28, 34.58], [-2.09, 1.42, 34.61], [-3.79, 4.23, 34.61], [-0.45, 2.28, 33.33], [-0.48, 0.32, 32.08], [-3.73, 0.21, 32.06], [-2.05, 3.28, 32.04], [-2.06, 5.21, 30.84], [-3.6, 4.23, 29.51], [-0.37, 4.35, 29.62], [-2.18, 1.22, 29.64], [-3.68, 2.33, 28.3], [-3.72, 0.45, 26.98], [-1.75, 2.72, 27.13], [-5.07, 3.58, 26.84]], "relaxed_positions_A": [[-0.03, 4.91, 6.76], [-2.5, 1.01, 6.76], [-2.86, 4.94, 6.89], [-0.39, 0.98, 6.89], [-2.41, 3.93, 8.43], [-4.88, 1.99, 8.44], [-0.51, 3.79, 8.39], [-2.98, 2.12, 8.39], [-0.01, 4.88, 10.1], [-2.48, 1.04, 10.1], [-2.78, 4.83, 10.12], [-0.31, 1.09, 10.12], [-2.38, 3.9, 11.76], [-4.84, 2.01, 11.76], [-0.5, 3.78, 11.76], [-2.96, 2.13, 11.76], [-0.0, 4.88, 13.42], [-2.47, 1.04, 13.42], [-2.77, 4.83, 13.42], [-0.31, 1.09, 13.42], [-2.38, 3.9, 15.08], [-4.84, 2.01, 15.08], [-0.5, 3.78, 15.08], [-2.96, 2.13, 15.08], [-0.0, 4.88, 16.74], [-2.47, 1.04, 16.74], [-2.77, 4.83, 16.74], [-0.31, 1.09, 16.74], [-2.38, 3.9, 18.4], [-4.84, 2.01, 18.4], [-0.5, 3.78, 18.4], [-2.96, 2.13, 18.4], [-0.0, 4.88, 20.06], [-2.47, 1.04, 20.06], [-2.77, 4.83, 20.06], [-0.31, 1.09, 20.06], [-2.36, 3.88, 21.7], [-4.82, 2.02, 21.67], [-0.48, 3.82, 21.79], [-2.93, 2.09, 21.82], [-0.1, 4.85, 23.56], [-2.48, 1.06, 23.61], [-2.75, 4.86, 23.29], [-0.31, 1.08, 23.33], [-2.63, 4.14, 25.01], [-5.03, 1.73, 24.8], [-0.69, 3.7, 25.4], [-3.25, 2.25, 25.39], [-4.97, 4.91, 6.76], [-7.43, 1.01, 6.76], [-7.79, 4.94, 6.89], [-5.33, 0.98, 6.89], [-7.35, 3.93, 8.43], [-9.82, 1.99, 8.44], [-5.45, 3.79, 8.39], [-7.92, 2.12, 8.39], [-4.94, 4.88, 10.1], [-7.41, 1.04, 10.1], [-7.71, 4.83, 10.12], [-5.25, 1.09, 10.12], [-7.31, 3.9, 11.76], [-9.78, 2.01, 11.76], [-5.43, 3.78, 11.76], [-7.9, 2.13, 11.76], [-4.94, 4.88, 13.42], [-7.4, 1.04, 13.42], [-7.71, 4.83, 13.42], [-5.24, 1.09, 13.42], [-7.31, 3.9, 15.08], [-9.78, 2.01, 15.08], [-5.43, 3.78, 15.08], [-7.9, 2.13, 15.08], [-4.94, 4.88, 16.74], [-7.4, 1.04, 16.74], [-7.71, 4.83, 16.74], [-5.24, 1.09, 16.74], [-7.31, 3.9, 18.4], [-9.78, 2.01, 18.4], [-5.43, 3.78, 18.4], [-7.9, 2.13, 18.4], [-4.94, 4.88, 20.06], [-7.4, 1.04, 20.06], [-7.71, 4.83, 20.06], [-5.24, 1.09, 20.06], [-7.32, 3.88, 21.68], [-9.79, 2.03, 21.7], [-5.42, 3.79, 21.71], [-7.91, 2.11, 21.74], [-4.94, 4.88, 23.39], [-7.51, 1.0, 23.41], [-7.81, 4.82, 23.25], [-5.34, 1.0, 23.15], [-7.32, 3.94, 24.81], [-9.83, 1.84, 25.01], [-5.54, 3.52, 24.8], [-7.96, 2.14, 25.24], [-7.09, 2.29, 38.03], [-7.1, 0.44, 37.07], [-5.49, 3.17, 37.04], [-8.64, 3.25, 37.02], [-8.72, 5.26, 35.8], [-0.43, 4.24, 34.56], [-7.06, 4.38, 34.59], [-8.75, 1.28, 34.59], [-5.41, 5.25, 33.32], [-5.44, 3.29, 32.06], [-8.7, 3.17, 32.04], [-7.02, 0.33, 32.02], [-7.06, 2.31, 30.75], [-8.73, 1.32, 29.43], [-5.47, 1.49, 29.43], [-7.02, 4.34, 29.51], [-8.67, 5.3, 28.23], [-8.63, 3.36, 27.09], [-7.22, 0.53, 26.82], [-0.71, 5.64, 26.99], [-2.16, 5.25, 38.03], [-2.16, 3.39, 37.07], [-0.55, 0.21, 37.04], [-3.71, 0.29, 37.02], [-3.78, 2.31, 35.8], [-5.37, 1.29, 34.56], [-2.13, 1.43, 34.59], [-3.82, 4.24, 34.59], [-0.48, 2.29, 33.32], [-0.51, 0.33, 32.06], [-3.77, 0.22, 32.04], [-2.08, 3.29, 32.02], [-2.11, 5.21, 30.81], [-3.59, 4.21, 29.43], [-0.4, 4.36, 29.6], [-2.21, 1.21, 29.62], [-3.7, 2.32, 28.25], [-3.78, 0.41, 27.0], [-1.77, 2.66, 27.09], [-5.11, 3.57, 26.81]], "largest_force_eV_per_A": 0.057}, "notes_on_the_results": {"warnings": ["The slab of ScAlN₂ carries a field, by which its levels are put 0.16 eV lower at the interface than in its middle. The values are less sure for that."]}, "run_times": ["structure search with the learned potential PET-MAD and D3 (136 atoms): 318 s on 16 vCPUs (AMD EPYC).", "r²SCAN+rVV10 potentials and edges of a bulk crystal in our DFT code (8 atoms): 4 s on 16 vCPUs (AMD EPYC).", "HSE06 band edges of a bulk crystal in our DFT code (8 atoms): 5 s on 16 vCPUs (AMD EPYC).", "r²SCAN+rVV10 relaxation of a slab in our DFT code, 7 runs (40 to 136 atoms): 40 to 636 s each on 16 vCPUs (AMD EPYC).", "r²SCAN+rVV10 single point of a slab in our DFT code, 7 runs (40 to 136 atoms): 37 to 252 s each on 16 vCPUs (AMD EPYC, Intel Xeon)."]}